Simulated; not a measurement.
{"material": "R-3m Al₄C₃(0001) on P-3m1 Ge₂Sb₂Te₅(0001)", "family": "junctions of semiconductors and insulators", "design": {"substrate": "Ge2Sb2Te5", "film": "Al4C3", "fit": 1}, "method": "One abrupt interface between two stoichiometric slabs in vacuum, at 0 K, with the film strained to the substrate. Indices are on the axes of each space group's standard setting. Each crystal was relaxed beforehand in r²SCAN+rVV10 in VASP. The learned potential PET-MAD ranked its faces and endings, and with D3 chose the arrangement, and but for magnetic metals and some other magnets set the film's thinning and inner displacements and each slab's far face, which DFT holds as they are. r²SCAN+rVV10 in our DFT code (PAW, 480 eV, dipole correction) relaxed up to 6 Å on each side of the interface, and the same atoms of each slab alone, for up to three pairs of endings. The values are those of the pair with the highest work of separation less the cost of its two cuts, which is the potential's less what the bare slabs gain in DFT. Band edges are those of the unstrained bulk crystals in HSE06, plus any spin–orbit shift from r²SCAN in VASP, lined up by the atoms' potentials in each slab's middle, and followed to the interface along any field there.", "check_against_measurements": {"summary": "The valence offsets were compared with published measurements on 103 pairs, whatever face was measured, and the conduction offsets on 40, many of them derived from measured gaps. They were 0.91 and 0.93 eV off (root mean square). Half of the valence offsets were within 0.38 eV, but 19 missed by over 1 eV, and the worst by 3.9 eV. Sorted afterwards, those with a face that is said to be made neutral by a partly filled plane, or with a warning of a field, did no better than predicting no change, and those with a gap of over 6 eV were about 1.2 eV off. The work and the dipole are unchecked. About a fifth of the library was added after this comparison: most of its magnets, ordered alloys and semimetals, every crystal of over 24 atoms, and those with Pr, Nd or a noble gas.", "properties": {"valence offset": {"bar": "missed, with a mean error in a change of 0.92 eV, against a bar of 0.35 and 1.76 for predicting no change", "least_change_taken_as_resolved": "0.95 eV"}, "conduction offset": {"bar": "missed, with a mean error in a change of 0.70 eV, against a bar of 0.35 and 1.42 for predicting no change", "least_change_taken_as_resolved": "0.95 eV"}}}, "known_limit": "Our DFT code often warns that a k-mesh, which is shifted off Γ, lacks the crystal's symmetry. For 107 bulk crystals with that warning, the HSE06 gaps were within 0.1 eV of VASP's. Its effect on the slabs is untested.", "warnings": ["Spin–orbit coupling may close or invert Ge₂Sb₂Te₅'s gap, which these edges don't allow for, so they may be out by a few tenths of an eV.", "Ge₂Sb₂Te₅ is a small ordered cell, which stands for a crystal whose mixed atoms are usually disordered. Its gap and band edges may differ from a random one's by a few tenths of an eV.", "Nothing tests how far the two crystals would react in time, or whether this interface could be grown. Other faces, endings or oxygen contents can give very different values."], "caution": "Some of these results are doubtful; see the notes after them.", "substrate": {"formula": "Ge2Sb2Te5", "space_group": "P-3m1", "lattice_lengths_A": [4.243, 4.243, 17.33], "face": "(0001)", "cells_in_the_ending": 1, "outer_planes_before_relaxing": "Te, Sb at 1.7 Å", "on_the_relaxed_bare_face": "each element's outermost atom lies at a depth of 0.0 Å for Te, 1.7 Å for Sb and 5.4 Å for Ge", "hse06_gap_eV": 0.33, "r2scan_rvv10_gap_without_spin_orbit_coupling_eV": 0.37, "spin_orbit_coupling_included": true, "bare_ionisation_energy_eV": 4.68, "bare_electron_affinity_eV": 4.35}, "film": {"formula": "Al4C3", "space_group": "R-3m", "lattice_lengths_A": [3.33, 3.33, 24.898], "face": "(0001)", "cells_in_the_ending": 1, "outer_planes_before_relaxing": "Al, C at 0.3 Å, Al at 2.2 Å", "on_the_relaxed_bare_face": "each element's outermost atom lies at a depth of 0.0 Å for Al and 0.3 Å for C", "note": "The lattice lengths are the unstrained crystal's, and the bare levels the strained film's.", "hse06_gap_eV": 2.14, "r2scan_rvv10_gap_without_spin_orbit_coupling_eV": 1.67, "spin_orbit_coupling_included": false, "bare_ionisation_energy_eV": 3.97, "bare_electron_affinity_eV": 1.82}, "fit": "7 cells of Al₄C₃(0001) on 4 of Ge₂Sb₂Te₅(0001), with [5-4-10] along [11-20], in 62.4 Å² and 219 atoms; the film is strained by −3.7% and −3.7% in the plane and +0.7% along its normal", "values": {"valence_offset_eV": 0.02, "conduction_offset_eV": 1.83, "work_of_separation_J_per_m2": 0.39, "shortest_distance_across_A": 3.2, "interface_dipole_eV": -0.7, "alignment": "between types I and II, as the two valence edges are nearly level"}, "standard_errors": {"valence_offset_eV": 0.2, "conduction_offset_eV": 0.2, "interface_dipole_eV": 0.2}, "definitions": {"valence_offset_eV": "The film's valence edge less the substrate's.", "conduction_offset_eV": "The film's conduction edge less the substrate's.", "work_of_separation_J_per_m2": "The energy to part the interface into two relaxed slabs, with the film still strained.", "shortest_distance_across_A": "The shortest distance between an atom of the substrate and one of the film.", "interface_dipole_eV": "How far joining raises the film's levels against the substrate's, from where a common vacuum level puts them.", "standard_errors": "Rough allowances for tied endings, a field in a slab, charge in r²SCAN's bands or a semimetal's gap on the k-mesh. They aren't statistical, and leave out the method's own error."}, "search": ["the learned potential PET-MAD, with D3's dispersion, relaxed 32 placings, and has a work of separation of 0.41 J/m² for this one", "Ge₂Sb₂Te₅ ends, before relaxing and in one cell of its face, in Te, Sb at 1.7 Å", "Al₄C₃ ends, before relaxing and in one cell of its face, in Al, C at 0.3 Å, Al at 2.2 Å"], "other_endings": [], "bonding": "shortest distance across 3.20 Å (Al–Te, the film's atom first); contacts within 1.17 times their covalent radii and 0.7 Å of both atoms' shortest: none", "structure": {"cell_A": [[8.487, 0.0, 0.0], [-4.243, 7.35, 0.0], [0.0, 0.0, 71.68]], "symbols": "Te Sb Te Ge Te Ge Te Sb Te Te Sb Te Ge Te Ge Te Sb Te Te Sb Te Ge Te Ge Te Sb Te Te Sb Te Ge Te Ge Te Sb Te Te Sb Te Ge Te Ge Te Sb Te Te Sb Te Ge Te Ge Te Sb Te Te Sb Te Ge Te Ge Te Sb Te Te Sb Te Ge Te Ge Te Sb Te Al C Al C Al C Al Al C Al C Al C Al Al C Al C Al C Al Al C Al C Al C Al Al C Al C Al C Al Al C Al C Al C Al Al C Al C Al C Al Al C Al C Al C Al Al C Al C Al C Al Al C Al C Al C Al Al C Al C Al C Al Al C Al C Al C Al Al C Al C Al C Al Al C Al C Al C Al Al C Al C Al C Al Al C Al C Al C Al Al C Al C Al C Al Al C Al C Al C Al Al C Al C Al C Al Al C Al C Al C Al Al C Al C Al C Al", "substrate_atoms": 72, "positions_from_the_learned_potential_A": [[2.12, 1.23, 6.94], [0.01, 0.0, 8.65], [0.0, 2.45, 10.66], [2.12, 1.22, 12.32], [0.0, 0.0, 14.04], [0.0, 2.45, 15.76], [2.12, 1.22, 17.42], [0.0, 0.0, 19.45], [0.0, 2.45, 21.15], [2.12, 1.22, 24.26], [0.0, 0.0, 25.96], [0.0, 2.45, 27.99], [2.12, 1.22, 29.65], [0.0, 0.0, 31.37], [0.0, 2.45, 33.09], [2.15, 1.25, 34.79], [4.22, 7.33, 36.77], [-0.08, 2.48, 38.49], [0.0, 4.9, 6.94], [-2.12, 3.68, 8.65], [-2.12, 6.13, 10.66], [0.0, 4.9, 12.32], [-2.12, 3.67, 14.04], [-2.12, 6.12, 15.76], [0.0, 4.9, 17.42], [-2.12, 3.67, 19.45], [-2.12, 6.12, 21.15], [0.0, 4.9, 24.26], [-2.12, 3.67, 25.96], [-2.12, 6.12, 27.99], [0.0, 4.9, 29.65], [-2.12, 3.67, 31.37], [-2.12, 6.12, 33.09], [0.0, 4.86, 34.79], [-2.11, 3.66, 36.77], [-2.13, 6.12, 38.49], [6.37, 1.23, 6.94], [4.25, 0.0, 8.65], [4.25, 2.45, 10.66], [6.36, 1.22, 12.32], [4.24, 0.0, 14.04], [4.24, 2.45, 15.76], [6.36, 1.22, 17.42], [4.24, 0.0, 19.45], [4.24, 2.45, 21.15], [6.36, 1.22, 24.26], [4.24, 0.0, 25.96], [4.24, 2.45, 27.99], [6.36, 1.22, 29.65], [4.24, 0.0, 31.37], [4.24, 2.45, 33.09], [6.36, 1.23, 34.77], [4.23, 0.02, 36.77], [4.25, 2.37, 38.49], [4.25, 4.9, 6.94], [2.13, 3.68, 8.65], [2.12, 6.13, 10.66], [4.24, 4.9, 12.32], [2.12, 3.67, 14.04], [2.12, 6.12, 15.76], [4.24, 4.9, 17.42], [2.12, 3.67, 19.45], [2.12, 6.12, 21.15], [4.24, 4.9, 24.26], [2.12, 3.67, 25.96], [2.12, 6.12, 27.99], [4.24, 4.9, 29.65], [2.12, 3.67, 31.37], [2.12, 6.12, 33.09], [4.2, 4.91, 34.79], [2.12, 3.67, 36.76], [2.18, 6.17, 38.49], [3.32, 0.15, 64.74], [4.54, 1.55, 64.44], [4.54, 1.55, 62.51], [3.32, 0.15, 61.49], [2.72, 1.9, 60.5], [2.72, 1.91, 58.59], [3.32, 0.16, 58.23], [2.72, 1.91, 56.41], [3.32, 0.16, 56.05], [3.33, 0.16, 54.14], [2.72, 1.91, 53.14], [1.51, 0.51, 52.14], [1.51, 0.51, 50.23], [2.72, 1.91, 49.87], [2.11, 3.66, 48.05], [2.72, 1.91, 47.69], [2.72, 1.9, 45.78], [4.54, 1.55, 44.8], [3.33, 0.16, 43.77], [3.33, 0.16, 41.84], [-0.32, 5.76, 41.54], [0.9, 2.25, 64.74], [2.11, 3.65, 64.44], [2.11, 3.65, 62.51], [0.9, 2.25, 61.49], [0.29, 4.0, 60.5], [0.29, 4.01, 58.59], [0.9, 2.26, 58.23], [0.29, 4.01, 56.41], [0.9, 2.26, 56.05], [0.9, 2.26, 54.14], [0.29, 4.01, 53.14], [-0.92, 2.61, 52.14], [-0.92, 2.61, 50.23], [0.29, 4.01, 49.87], [-0.31, 5.76, 48.05], [0.29, 4.01, 47.69], [0.3, 4.01, 45.78], [2.11, 3.66, 44.81], [0.9, 2.25, 43.78], [0.9, 2.25, 41.86], [1.51, 0.5, 41.54], [4.54, 6.45, 64.74], [1.5, 0.5, 64.44], [1.51, 0.5, 62.51], [4.54, 6.45, 61.49], [-0.31, 0.85, 60.5], [-0.31, 0.86, 58.59], [4.54, 6.46, 58.23], [-0.31, 0.86, 56.41], [4.54, 6.46, 56.05], [4.54, 6.46, 54.14], [-0.31, 0.86, 53.14], [2.72, 6.81, 52.14], [2.72, 6.81, 50.23], [-0.31, 0.86, 49.87], [-0.92, 2.61, 48.05], [-0.31, 0.86, 47.69], [-0.32, 0.85, 45.78], [1.51, 0.5, 44.8], [4.53, 6.46, 43.77], [4.53, 6.46, 41.84], [5.14, 4.71, 41.55], [-1.53, 4.35, 64.74], [-0.31, 5.75, 64.44], [-0.31, 5.75, 62.51], [-1.52, 4.35, 61.49], [-2.13, 6.1, 60.5], [-2.13, 6.11, 58.59], [-1.53, 4.36, 58.23], [-2.13, 6.11, 56.41], [-1.52, 4.36, 56.05], [-1.52, 4.36, 54.14], [-2.13, 6.11, 53.14], [5.14, 4.71, 52.14], [5.14, 4.71, 50.23], [-2.13, 6.11, 49.87], [1.51, 0.51, 48.05], [-2.13, 6.11, 47.69], [-2.13, 6.1, 45.78], [-0.31, 5.76, 44.8], [-1.52, 4.35, 43.77], [-1.52, 4.35, 41.84], [-0.91, 2.6, 41.46], [6.35, 1.2, 64.74], [-0.92, 2.6, 64.44], [-0.92, 2.6, 62.51], [6.36, 1.2, 61.49], [5.75, 2.95, 60.5], [5.75, 2.96, 58.59], [6.35, 1.21, 58.23], [5.75, 2.96, 56.41], [6.36, 1.21, 56.05], [6.36, 1.21, 54.14], [5.75, 2.96, 53.14], [4.54, 1.56, 52.14], [4.54, 1.56, 50.23], [5.75, 2.96, 49.87], [5.14, 4.71, 48.05], [5.75, 2.96, 47.69], [5.76, 2.95, 45.78], [-0.92, 2.6, 44.8], [6.36, 1.21, 43.73], [6.36, 1.21, 41.8], [2.71, 6.8, 41.46], [1.5, 5.4, 64.74], [2.72, 6.8, 64.44], [2.72, 6.8, 62.51], [1.51, 5.4, 61.49], [0.9, 7.15, 60.5], [0.9, 7.16, 58.59], [1.51, 5.41, 58.23], [0.9, 7.16, 56.41], [1.51, 5.41, 56.05], [1.51, 5.41, 54.14], [0.9, 7.16, 53.14], [-0.31, 5.76, 52.14], [-0.31, 5.76, 50.23], [0.9, 7.16, 49.87], [4.54, 1.56, 48.05], [0.9, 7.16, 47.69], [0.91, 7.16, 45.78], [2.72, 6.81, 44.8], [1.51, 5.42, 43.78], [1.5, 5.41, 41.86], [2.11, 3.66, 41.59], [3.93, 3.3, 64.74], [5.14, 4.7, 64.44], [5.15, 4.7, 62.51], [3.93, 3.3, 61.49], [3.33, 5.05, 60.5], [3.32, 5.06, 58.59], [3.93, 3.31, 58.23], [3.32, 5.06, 56.41], [3.93, 3.31, 56.05], [3.93, 3.31, 54.14], [3.33, 5.06, 53.14], [2.11, 3.66, 52.14], [2.11, 3.66, 50.23], [3.32, 5.06, 49.87], [2.72, 6.81, 48.05], [3.32, 5.06, 47.69], [3.33, 5.05, 45.78], [5.15, 4.71, 44.8], [3.94, 3.3, 43.79], [3.93, 3.31, 41.87], [4.53, 1.57, 41.46]], "relaxed_positions_A": [[2.12, 1.23, 6.94], [0.01, 0.0, 8.65], [0.0, 2.45, 10.66], [2.12, 1.22, 12.32], [0.0, 0.0, 14.04], [0.0, 2.45, 15.76], [2.12, 1.22, 17.42], [0.0, 0.0, 19.45], [0.0, 2.45, 21.15], [2.12, 1.22, 24.26], [0.0, 0.0, 25.96], [0.0, 2.45, 27.99], [2.12, 1.22, 29.65], [0.0, 0.0, 31.37], [0.0, 2.45, 33.09], [2.16, 1.23, 34.76], [4.22, 7.34, 36.74], [-0.02, 2.45, 38.47], [0.0, 4.9, 6.94], [-2.12, 3.68, 8.65], [-2.12, 6.13, 10.66], [0.0, 4.9, 12.32], [-2.12, 3.67, 14.04], [-2.12, 6.12, 15.76], [0.0, 4.9, 17.42], [-2.12, 3.67, 19.45], [-2.12, 6.12, 21.15], [0.0, 4.9, 24.26], [-2.12, 3.67, 25.96], [-2.12, 6.12, 27.99], [0.0, 4.9, 29.65], [-2.12, 3.67, 31.37], [-2.12, 6.12, 33.09], [0.02, 4.86, 34.76], [-2.12, 3.68, 36.75], [-2.09, 6.12, 38.47], [6.37, 1.23, 6.94], [4.25, 0.0, 8.65], [4.25, 2.45, 10.66], [6.36, 1.22, 12.32], [4.24, 0.0, 14.04], [4.24, 2.45, 15.76], [6.36, 1.22, 17.42], [4.24, 0.0, 19.45], [4.24, 2.45, 21.15], [6.36, 1.22, 24.26], [4.24, 0.0, 25.96], [4.24, 2.45, 27.99], [6.36, 1.22, 29.65], [4.24, 0.0, 31.37], [4.24, 2.45, 33.09], [6.39, 1.21, 34.75], [4.22, 0.02, 36.74], [4.27, 2.39, 38.47], [4.25, 4.9, 6.94], [2.13, 3.68, 8.65], [2.12, 6.13, 10.66], [4.24, 4.9, 12.32], [2.12, 3.67, 14.04], [2.12, 6.12, 15.76], [4.24, 4.9, 17.42], [2.12, 3.67, 19.45], [2.12, 6.12, 21.15], [4.24, 4.9, 24.26], [2.12, 3.67, 25.96], [2.12, 6.12, 27.99], [4.24, 4.9, 29.65], [2.12, 3.67, 31.37], [2.12, 6.12, 33.09], [4.24, 4.9, 34.76], [2.1, 3.69, 36.74], [2.18, 6.14, 38.47], [3.32, 0.15, 64.79], [4.54, 1.55, 64.5], [4.54, 1.55, 62.57], [3.32, 0.15, 61.54], [2.72, 1.9, 60.55], [2.72, 1.91, 58.65], [3.32, 0.16, 58.29], [2.72, 1.91, 56.46], [3.32, 0.16, 56.11], [3.33, 0.15, 54.2], [2.72, 1.9, 53.2], [1.51, 0.5, 52.19], [1.51, 0.51, 50.29], [2.72, 1.91, 49.93], [2.11, 3.66, 48.1], [2.72, 1.91, 47.75], [2.72, 1.9, 45.83], [4.54, 1.55, 44.83], [3.33, 0.16, 43.82], [3.33, 0.16, 41.89], [-0.31, 5.76, 41.59], [0.9, 2.25, 64.79], [2.11, 3.65, 64.5], [2.12, 3.65, 62.57], [0.9, 2.25, 61.54], [0.3, 4.0, 60.55], [0.29, 4.01, 58.65], [0.9, 2.26, 58.29], [0.29, 4.01, 56.46], [0.9, 2.26, 56.11], [0.9, 2.25, 54.2], [0.3, 4.0, 53.2], [-0.92, 2.6, 52.19], [-0.92, 2.61, 50.29], [0.29, 4.01, 49.93], [-0.31, 5.76, 48.1], [0.29, 4.01, 47.75], [0.29, 4.01, 45.83], [2.11, 3.66, 44.84], [0.9, 2.25, 43.83], [0.91, 2.25, 41.91], [1.51, 0.51, 41.59], [4.54, 6.45, 64.79], [1.5, 0.5, 64.5], [1.51, 0.5, 62.57], [4.54, 6.45, 61.54], [-0.31, 0.85, 60.55], [-0.31, 0.86, 58.65], [4.54, 6.46, 58.29], [-0.31, 0.86, 56.46], [4.54, 6.45, 56.11], [4.54, 6.45, 54.2], [-0.31, 0.85, 53.2], [2.72, 6.8, 52.19], [2.72, 6.8, 50.29], [-0.31, 0.86, 49.93], [-0.92, 2.61, 48.1], [-0.31, 0.86, 47.75], [-0.32, 0.85, 45.83], [1.51, 0.5, 44.83], [4.53, 6.46, 43.82], [4.53, 6.46, 41.89], [5.15, 4.71, 41.6], [-1.53, 4.35, 64.79], [-0.31, 5.75, 64.5], [-0.31, 5.75, 62.57], [-1.52, 4.35, 61.54], [-2.13, 6.1, 60.55], [-2.13, 6.11, 58.65], [-1.53, 4.36, 58.29], [-2.13, 6.1, 56.46], [-1.52, 4.36, 56.11], [-1.52, 4.35, 54.2], [-2.13, 6.1, 53.2], [5.14, 4.7, 52.19], [5.14, 4.71, 50.29], [-2.13, 6.11, 49.93], [1.51, 0.51, 48.1], [-2.13, 6.1, 47.75], [-2.13, 6.11, 45.83], [-0.31, 5.76, 44.83], [-1.52, 4.35, 43.82], [-1.52, 4.35, 41.89], [-0.91, 2.6, 41.55], [6.35, 1.2, 64.79], [-0.92, 2.6, 64.5], [-0.92, 2.6, 62.57], [6.36, 1.2, 61.54], [5.75, 2.95, 60.55], [5.75, 2.96, 58.65], [6.35, 1.21, 58.29], [5.75, 2.96, 56.46], [6.36, 1.21, 56.11], [6.36, 1.2, 54.2], [5.75, 2.95, 53.2], [4.54, 1.55, 52.19], [4.54, 1.56, 50.29], [5.75, 2.96, 49.93], [5.14, 4.7, 48.1], [5.75, 2.96, 47.75], [5.75, 2.95, 45.83], [-0.92, 2.6, 44.83], [6.36, 1.21, 43.8], [6.36, 1.21, 41.87], [2.72, 6.8, 41.55], [1.5, 5.4, 64.79], [2.72, 6.8, 64.5], [2.72, 6.8, 62.57], [1.51, 5.4, 61.54], [0.9, 7.15, 60.55], [0.9, 7.16, 58.65], [1.51, 5.41, 58.29], [0.9, 7.15, 56.46], [1.51, 5.4, 56.11], [1.51, 5.4, 54.2], [0.9, 7.15, 53.2], [-0.31, 5.75, 52.19], [-0.31, 5.76, 50.29], [0.9, 7.16, 49.93], [4.54, 1.56, 48.1], [0.9, 7.15, 47.75], [0.9, 7.16, 45.83], [2.72, 6.81, 44.83], [1.51, 5.41, 43.83], [1.5, 5.4, 41.91], [2.12, 3.66, 41.62], [3.93, 3.3, 64.79], [5.14, 4.7, 64.5], [5.15, 4.7, 62.57], [3.93, 3.3, 61.54], [3.33, 5.05, 60.55], [3.32, 5.06, 58.65], [3.93, 3.31, 58.29], [3.33, 5.06, 56.46], [3.93, 3.31, 56.11], [3.93, 3.3, 54.2], [3.33, 5.05, 53.2], [2.11, 3.65, 52.19], [2.11, 3.66, 50.29], [3.32, 5.06, 49.93], [2.72, 6.8, 48.1], [3.32, 5.06, 47.75], [3.33, 5.06, 45.83], [5.15, 4.71, 44.83], [3.93, 3.3, 43.83], [3.93, 3.31, 41.91], [4.54, 1.57, 41.55]], "largest_force_eV_per_A": 0.019}, "notes_on_the_results": {"warnings": ["In r²SCAN's narrower gaps the two crystals' bands overlap, so charge that passes between them may make the offsets too small."]}, "run_times": ["structure search with the learned potential PET-MAD and D3 (219 atoms): 288 s on 16 vCPUs (AMD EPYC).", "r²SCAN+rVV10 potentials and edges of a bulk crystal in our DFT code, 2 runs (7 to 9 atoms): 5 to 9 s each on 16 vCPUs (AMD EPYC).", "HSE06 band edges of a bulk crystal in our DFT code, 2 runs (7 to 9 atoms): 17 s each on 16 vCPUs (AMD EPYC).", "r²SCAN+rVV10 relaxation of a slab in our DFT code, 3 runs (72 to 219 atoms): 83 to 840 s each on 16 vCPUs (AMD EPYC).", "r²SCAN+rVV10 single point of a slab in our DFT code, 3 runs (72 to 219 atoms): 86 to 598 s each on 16 vCPUs (AMD EPYC)."]}